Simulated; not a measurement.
{"series": "Adsorption of C2H6 on the hydroxylated (100) faces of Si and Ge", "what_changes": "the share of Ge", "about": "These values are gathered from the members' own records, and the series may have further members that aren't given here. A pair of members is compared in the methods that have both. The methods disagree on it if two put it in opposite orders, each by more than any stated margin, and it's otherwise too close to tell if one is within that margin. Signs are counted likewise. A percentage is null where the mean size is within the margin. Agreement between methods doesn't show that they're right.", "quantities": [{"quantity": "adsorption energy, in eV", "methods_and_checks": ["Plane-wave PAW DFT, with one adsorbate in a periodic slab's cell. A learned potential proposed the poses, r²SCAN+rVV10 relaxed the best, and the other functionals took its lowest structure, which they relaxed again on metals and left as it was elsewhere, so another form may be lower in them. Each value is for the lowest structure found in which the adsorbate stays whole, counted from the clean slab and the free adsorbate, and is negative for binding. A member that reacted in every start, or in effect in its lowest structure, is missing. Reactions weren't searched for and no barrier was calculated, so a member with no remark on a lower product may be only metastable too. Members can also differ in their cell, as each one's coverage shows, and unlike surfaces in their slab's thickness and in how fully they're ended."], "members": [{"member": "Si(100)-(2×1), with one OH and one H on each dimer, and every OH on the same side of the row", "note": "0.8 per nm²; no bond to the surface; counted from a metastable form of the clean slab; its class is unchecked against measurements", "r²SCAN+rVV10": -0.2, "rev-vdW-DF2": -0.19, "RPBE-D3": -0.2, "HSE06-D3": -0.22, "ωB97M-V": -0.22}, {"member": "Si₀.₅Ge₀.₅(100), with OH on each dimer's Si and H on its Ge, on alternate sides of the row", "note": "0.8 per nm²; no bond to the surface; its class is unchecked against measurements", "r²SCAN+rVV10": -0.24, "rev-vdW-DF2": -0.21, "RPBE-D3": -0.22, "HSE06-D3": -0.26, "ωB97M-V": -0.25}, {"member": "Ge(100)-(2×1), with one OH and one H on each dimer, and every OH on the same side of the row", "note": "0.8 per nm²; no bond to the surface; its class is unchecked against measurements", "r²SCAN+rVV10": -0.24, "rev-vdW-DF2": -0.2, "RPBE-D3": -0.2, "HSE06-D3": -0.23, "ωB97M-V": -0.25}], "agreement": {"margin": 0.05, "all methods": {"on_each_member's_sign": {"agree": 3, "disagree": 0}, "on_each_pair's_order": {"agree": 0, "disagree": 0, "too_close_to_tell": 3}}, "rev-vdW-DF2 against r²SCAN+rVV10": {"on_each_member's_sign": {"agree": 3, "disagree": 0}, "on_each_pair's_order": {"agree": 0, "disagree": 0, "too_close_to_tell": 3}, "mean_difference": 0.0267, "mean_absolute_difference_as_percent_of_the_mean_size": 11.8, "mean_absolute_difference_in_changes_between_members_as_percent_of_their_mean_size": null}, "RPBE-D3 against r²SCAN+rVV10": {"on_each_member's_sign": {"agree": 3, "disagree": 0}, "on_each_pair's_order": {"agree": 0, "disagree": 0, "too_close_to_tell": 3}, "mean_difference": 0.02, "mean_absolute_difference_as_percent_of_the_mean_size": 8.8, "mean_absolute_difference_in_changes_between_members_as_percent_of_their_mean_size": null}, "HSE06-D3 against r²SCAN+rVV10": {"on_each_member's_sign": {"agree": 3, "disagree": 0}, "on_each_pair's_order": {"agree": 0, "disagree": 0, "too_close_to_tell": 3}, "mean_difference": -0.01, "mean_absolute_difference_as_percent_of_the_mean_size": 7.4, "mean_absolute_difference_in_changes_between_members_as_percent_of_their_mean_size": null}, "ωB97M-V against r²SCAN+rVV10": {"on_each_member's_sign": {"agree": 3, "disagree": 0}, "on_each_pair's_order": {"agree": 0, "disagree": 0, "too_close_to_tell": 3}, "mean_difference": -0.0133, "mean_absolute_difference_as_percent_of_the_mean_size": 5.9, "mean_absolute_difference_in_changes_between_members_as_percent_of_their_mean_size": null}}}]}